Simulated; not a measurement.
{"material": "I4/mmm TiAl₃(112) on F-43m AlAs(110)", "family": "metals on semiconductors and insulators", "design": {"substrate": "AlAs", "film": "TiAl3", "fit": 1}, "method": "One abrupt interface between two stoichiometric slabs in vacuum, at 0 K, with the film strained to the substrate. Indices are on the axes of each space group's standard setting. Each crystal was relaxed beforehand in r²SCAN+rVV10 in VASP. The learned potential PET-MAD ranked its faces and endings, and with D3 chose the arrangement, and but for magnetic metals and some other magnets set the film's thinning and inner displacements and each slab's far face, which DFT holds as they are. r²SCAN+rVV10 in our DFT code (PAW, 480 eV, dipole correction) relaxed up to 6 Å on each side of the interface, and the same atoms of each slab alone, for up to three pairs of endings. The values are those of the pair with the highest work of separation less the cost of its two cuts, which is the potential's less what the bare slabs gain in DFT. Band edges are those of the unstrained bulk crystals in HSE06, plus any spin–orbit shift from r²SCAN in VASP, lined up by the atoms' potentials in each slab's middle, and followed to the interface along any field there.", "check_against_measurements": {"summary": "The barriers were compared with published measurements on 249 pairs, whatever face was measured and with a pair's two barriers related by its measured gap, and were 0.45 eV off for electrons and 0.53 for holes (root mean square), with the largest misses on wide gaps. Their differences between two substrates under one metal beat predicting none, though for electrons only narrowly without the gaps of over 5 eV, but those between two metals on one substrate didn't: they were 0.44 eV off against 0.38, though 70% of those measured at 0.2 eV or more had the right sign. The works were compared with those of 62 pairs, mostly from liquid drops on ceramics or glass and then raised by 28% (the median by which the solid metals' calculated surface energies exceed their liquids' measured surface tensions), and were 0.76 J/m² too high on average, most of all on nitrides, SiC and diamond, and their differences were worse than predicting none (1.04 against 0.54 J/m²). The dipole is unchecked. Where two metals' barriers were calculated to differ by 0.65 eV or more, the measured difference was typically a third of that, so a ranking of metals is the calculation's, and may not hold in real contacts. The 25 electron barriers that were calculated at 0.6 eV or less, with 1.5 eV or more for holes, were 0.5 eV too low on average. About a fifth of the library was added after this comparison: most of its magnets, ordered alloys and semimetals, every crystal of over 24 atoms, and those with Pr, Nd or a noble gas. Eleven electron barriers with those metals, seven of them Cr's, were then 0.77 eV off, or 0.43 without Cr on BN, which was 2.2 eV too low. Three more were stopped unfinished.", "properties": {"electron barrier": {"bar": "missed, with an error in a change of substrate of 0.63 eV, against a bar of 0.40 and 1.31 for predicting no change", "least_change_taken_as_resolved": "0.65 eV"}, "hole barrier": {"bar": "missed, with an error in a change of substrate of 0.80 eV, against a bar of 0.40 and 1.71 for predicting no change", "least_change_taken_as_resolved": "0.8 eV"}}, "failed": {"a barrier's change between two metals on one substrate": "an error of 0.44 eV, against a bar of 0.40 and 0.38 for predicting no change", "work of separation": "an error in a change of 1.04 J/m², against a bar of 0.45 and 0.54 for predicting no change"}}, "known_limit": "Against measurements of liquid metals on crystals with a gap, this method's works of separation did worse than predicting no change. They are those of ideal, clean faces, and can be many times the measured ones, above all on diamond, SiC and nitrides. Our DFT code often warns that a k-mesh, which is shifted off Γ, lacks the crystal's symmetry. For 107 bulk crystals with that warning, the HSE06 gaps were within 0.1 eV of VASP's. Its effect on the slabs is untested.", "warnings": ["Nothing tests how far the two crystals would react in time, or whether this interface could be grown. Other faces, endings or oxygen contents can give very different values."], "substrate": {"formula": "AlAs", "space_group": "F-43m", "lattice_lengths_A": [5.667, 5.667, 5.667], "face": "(110)", "cells_in_the_ending": 1, "outer_planes_before_relaxing": "AlAs, AlAs at 2.0 Å", "on_the_relaxed_bare_face": "each element's outermost atom lies at a depth of 0.0 Å for As and 0.7 Å for Al", "hse06_gap_eV": 1.98, "r2scan_rvv10_gap_without_spin_orbit_coupling_eV": 1.76, "spin_orbit_coupling_included": true, "bare_ionisation_energy_eV": 5.74, "bare_electron_affinity_eV": 3.76}, "film": {"formula": "TiAl3", "space_group": "I4/mmm", "lattice_lengths_A": [3.816, 3.816, 8.548], "face": "(112)", "cells_in_the_ending": 1, "outer_planes_before_relaxing": "TiAl₃, TiAl₃ at 2.3 Å", "on_the_relaxed_bare_face": "each element's outermost atom lies at a depth of 0.0 Å for Al and 0.2 Å for Ti", "note": "The lattice lengths are the unstrained crystal's, and the bare levels the strained film's.", "bare_work_function_eV": 4.2}, "fit": "5 cells of TiAl₃(112) on 6 of AlAs(110), with [20-1] along [001], in 136.3 Å² and 228 atoms; the film is strained by +2.8% and −2.8% in the plane and +0.0% along its normal", "values": {"electron_barrier_eV": 0.74, "hole_barrier_eV": 1.24, "work_of_separation_J_per_m2": 1.4, "shortest_distance_across_A": 2.54, "interface_dipole_eV": -0.29}, "standard_errors": {}, "definitions": {"electron_barrier_eV": "The substrate's conduction edge less the Fermi level.", "hole_barrier_eV": "The Fermi level less the substrate's valence edge.", "work_of_separation_J_per_m2": "The energy to part the interface into two relaxed slabs, with the film still strained.", "shortest_distance_across_A": "The shortest distance between an atom of the substrate and one of the film.", "interface_dipole_eV": "How far joining raises the film's levels against the substrate's, from where a common vacuum level puts them."}, "search": ["the learned potential PET-MAD, with D3's dispersion, relaxed 32 placings, and has a work of separation of 1.51 J/m² for this one", "AlAs ends, before relaxing and in one cell of its face, in AlAs, AlAs at 2.0 Å", "TiAl₃ ends, before relaxing and in one cell of its face, in TiAl₃, TiAl₃ at 2.3 Å"], "other_endings": [], "bonding": "shortest distance across 2.54 Å (Al–As, the film's atom first); contacts within 1.17 times their covalent radii and 0.7 Å of both atoms' shortest: Al–As 5.9 per nm² at 2.54–2.73 Å, Al–Al 5.9 per nm² at 2.60–2.76 Å, Ti–As 3.7 per nm² at 2.61–3.07 Å, Ti–Al 3.7 per nm² at 2.67–3.03 Å", "structure": {"cell_A": [[0.0, 11.334, 0.0], [-12.022, 0.0, 0.0], [0.0, 0.0, 43.2]], "symbols": "Al As Al As Al As Al As Al As Al As Al As Al As Al As Al As Al As Al As Al As Al As Al As Al As Al As Al As Al As Al As Al As Al As Al As Al As Al As Al As Al As Al As Al As Al As Al As Al As Al As Al As Al As Al As Al As Al As Al As Al As Al As Al As Al As Al As Al As Al As Al As Al As Al As Al As Al As Al As Al As Al As Ti Al Al Al Ti Al Al Al Ti Al Al Al Ti Al Al Al Ti Al Al Al Ti Al Al Al Ti Al Al Al Ti Al Al Al Ti Al Al Al Ti Al Al Al Ti Al Al Al Ti Al Al Al Ti Al Al Al Ti Al Al Al Ti Al Al Al Ti Al Al Al Ti Al Al Al Ti Al Al Al Ti Al Al Al Ti Al Al Al Ti Al Al Al Ti Al Al Al Ti Al Al Al Ti Al Al Al Ti Al Al Al Ti Al Al Al Ti Al Al Al Ti Al Al Al Ti Al Al Al Ti Al Al Al", "substrate_atoms": 108, "positions_from_the_learned_potential_A": [[-8.02, 10.91, 7.33], [-6.01, 4.08, 6.65], [-6.01, 2.85, 8.77], [-8.02, 1.43, 8.89], [-8.01, 11.32, 10.89], [-6.01, 4.22, 10.85], [-6.01, 2.83, 12.87], [-8.01, 1.42, 12.87], [-8.01, 0.0, 14.87], [-6.01, 4.25, 14.87], [-6.01, 2.83, 16.88], [-8.01, 1.42, 16.88], [-8.02, 11.33, 18.85], [-6.0, 4.28, 18.87], [-5.98, 2.8, 20.79], [-8.01, 1.44, 20.84], [-7.99, 0.01, 22.82], [-5.92, 4.08, 22.9], [-8.02, 5.24, 7.33], [-6.01, 9.75, 6.65], [-6.01, 8.52, 8.77], [-8.02, 7.09, 8.89], [-8.01, 5.65, 10.89], [-6.01, 9.89, 10.85], [-6.01, 8.5, 12.87], [-8.01, 7.08, 12.87], [-8.01, 5.67, 14.87], [-6.01, 9.92, 14.87], [-6.01, 8.5, 16.88], [-8.01, 7.08, 16.88], [-8.02, 5.67, 18.87], [-6.02, 9.91, 18.89], [-6.07, 8.44, 20.85], [-8.03, 6.97, 20.95], [-8.01, 5.55, 23.0], [-5.99, 9.85, 22.84], [-4.01, 10.91, 7.33], [-2.01, 4.08, 6.65], [-2.0, 2.85, 8.77], [-4.01, 1.43, 8.89], [-4.01, 11.32, 10.89], [-2.0, 4.22, 10.85], [-2.0, 2.83, 12.87], [-4.01, 1.42, 12.87], [-4.01, 0.0, 14.87], [-2.0, 4.25, 14.87], [-2.0, 2.83, 16.88], [-4.01, 1.42, 16.88], [-4.0, 11.31, 18.85], [-2.01, 4.27, 18.88], [-2.02, 2.86, 20.88], [-4.0, 1.43, 20.82], [-4.05, 0.12, 22.86], [-2.01, 4.34, 22.87], [-4.01, 5.24, 7.33], [-2.01, 9.75, 6.65], [-2.0, 8.52, 8.77], [-4.01, 7.09, 8.89], [-4.01, 5.65, 10.89], [-2.0, 9.89, 10.85], [-2.0, 8.5, 12.87], [-4.01, 7.08, 12.87], [-4.01, 5.67, 14.87], [-2.0, 9.92, 14.87], [-2.0, 8.5, 16.88], [-4.01, 7.08, 16.88], [-3.99, 5.68, 18.86], [-2.0, 9.9, 18.89], [-1.98, 8.57, 20.95], [-4.0, 7.15, 20.86], [-4.05, 5.78, 22.84], [-1.99, 10.05, 22.95], [-0.0, 10.91, 7.33], [-10.02, 4.08, 6.65], [-10.02, 2.85, 8.77], [-0.0, 1.43, 8.89], [-12.02, 11.32, 10.89], [-10.02, 4.22, 10.85], [-10.02, 2.83, 12.87], [0.0, 1.42, 12.87], [0.0, 0.0, 14.87], [-10.02, 4.25, 14.87], [-10.02, 2.83, 16.88], [-12.02, 1.42, 16.88], [-0.01, 11.31, 18.84], [-10.02, 4.27, 18.89], [-10.04, 2.78, 20.81], [-0.04, 1.44, 20.8], [-11.91, 0.27, 22.91], [-10.12, 3.89, 23.02], [-0.0, 5.24, 7.33], [-10.02, 9.75, 6.65], [-10.02, 8.52, 8.77], [-0.0, 7.09, 8.89], [-12.02, 5.65, 10.89], [-10.02, 9.89, 10.85], [-10.02, 8.5, 12.87], [0.0, 7.08, 12.87], [0.0, 5.67, 14.87], [-10.02, 9.92, 14.87], [-10.02, 8.5, 16.88], [-12.02, 7.08, 16.88], [-0.01, 5.68, 18.87], [-10.01, 9.9, 18.91], [-9.99, 8.45, 20.88], [-12.02, 7.11, 20.88], [-11.92, 5.76, 22.9], [-10.01, 9.9, 22.86], [-2.61, 0.52, 36.45], [-0.11, 10.9, 36.55], [-0.26, 2.29, 36.5], [-2.58, 3.44, 36.51], [-0.94, 9.5, 34.27], [-3.35, 10.6, 34.2], [-3.32, 2.13, 34.24], [-0.94, 0.98, 34.23], [-1.66, 2.55, 31.96], [-11.28, 1.42, 31.96], [-1.65, 11.06, 31.97], [-4.07, 0.85, 31.96], [-11.96, 0.13, 29.68], [-2.35, 1.26, 29.68], [-4.74, 10.9, 29.69], [-2.35, 9.76, 29.68], [-3.05, 11.3, 27.38], [-0.66, 10.18, 27.47], [-0.65, 1.7, 27.44], [-3.07, 2.81, 27.37], [-10.99, 2.15, 25.13], [-1.47, 3.13, 25.01], [-3.82, 1.52, 25.12], [-1.37, 0.44, 25.2], [-7.42, 2.79, 36.45], [-4.92, 1.83, 36.55], [-5.07, 4.55, 36.5], [-7.38, 5.71, 36.51], [-5.74, 0.43, 34.27], [-8.16, 1.53, 34.2], [-8.13, 4.4, 34.24], [-5.75, 3.25, 34.23], [-6.47, 4.82, 31.96], [-4.07, 3.69, 31.96], [-6.46, 1.99, 31.97], [-8.87, 3.12, 31.96], [-4.75, 2.39, 29.68], [-7.16, 3.53, 29.68], [-9.55, 1.83, 29.69], [-7.16, 0.69, 29.68], [-7.86, 2.28, 27.35], [-5.45, 1.11, 27.41], [-5.48, 3.96, 27.36], [-7.88, 5.11, 27.48], [-3.81, 4.44, 25.11], [-6.29, 5.53, 25.14], [-8.62, 3.9, 25.25], [-6.15, 2.62, 25.06], [-0.21, 5.05, 36.45], [-9.72, 4.1, 36.55], [-9.87, 6.82, 36.5], [-0.17, 7.97, 36.51], [-10.55, 2.7, 34.27], [-0.95, 3.8, 34.2], [-0.92, 6.67, 34.24], [-10.56, 5.51, 34.23], [-11.28, 7.09, 31.96], [-8.88, 5.96, 31.96], [-11.27, 4.26, 31.97], [-1.66, 5.38, 31.96], [-9.56, 4.66, 29.68], [-11.97, 5.8, 29.68], [-2.34, 4.1, 29.69], [-11.96, 2.96, 29.68], [-0.7, 4.5, 27.34], [-10.3, 3.38, 27.43], [-10.27, 6.25, 27.49], [-0.66, 7.34, 27.42], [-8.59, 6.7, 25.35], [-11.03, 7.75, 24.98], [-1.41, 6.13, 25.19], [-10.98, 5.02, 25.32], [-5.02, 7.32, 36.45], [-2.51, 6.37, 36.55], [-2.66, 9.09, 36.5], [-4.98, 10.24, 36.51], [-3.34, 4.97, 34.27], [-5.76, 6.07, 34.2], [-5.73, 8.93, 34.24], [-3.34, 7.78, 34.23], [-4.07, 9.35, 31.96], [-1.66, 8.22, 31.96], [-4.06, 6.53, 31.97], [-6.47, 7.65, 31.96], [-2.35, 6.93, 29.68], [-4.75, 8.06, 29.68], [-7.15, 6.37, 29.69], [-4.75, 5.22, 29.68], [-5.49, 6.79, 27.38], [-3.1, 5.64, 27.43], [-3.06, 8.48, 27.45], [-5.5, 9.6, 27.36], [-1.38, 8.94, 25.21], [-3.84, 9.87, 25.2], [-6.3, 8.33, 25.02], [-3.8, 7.19, 25.15], [-9.83, 9.59, 36.45], [-7.32, 8.64, 36.55], [-7.47, 0.02, 36.5], [-9.79, 1.17, 36.51], [-8.15, 7.24, 34.27], [-10.57, 8.33, 34.2], [-10.54, 11.2, 34.24], [-8.15, 10.05, 34.23], [-8.87, 0.29, 31.96], [-6.47, 10.49, 31.96], [-8.87, 8.79, 31.97], [-11.28, 9.92, 31.96], [-7.16, 9.2, 29.68], [-9.56, 10.33, 29.68], [-11.96, 8.64, 29.69], [-9.56, 7.49, 29.68], [-10.29, 9.05, 27.37], [-7.88, 7.96, 27.5], [-7.87, 10.79, 27.39], [-10.28, 0.57, 27.43], [-6.14, 11.21, 25.08], [-8.6, 0.95, 25.16], [-11.02, 10.63, 25.24], [-8.64, 9.41, 25.12]], "relaxed_positions_A": [[-8.02, 10.91, 7.33], [-6.01, 4.08, 6.65], [-6.01, 2.85, 8.77], [-8.02, 1.43, 8.89], [-8.01, 11.32, 10.89], [-6.01, 4.22, 10.85], [-6.01, 2.83, 12.87], [-8.01, 1.42, 12.87], [-8.01, 0.0, 14.87], [-6.01, 4.25, 14.87], [-6.01, 2.83, 16.88], [-8.01, 1.42, 16.88], [-8.02, 11.33, 18.87], [-6.0, 4.28, 18.87], [-5.97, 2.8, 20.81], [-8.0, 1.46, 20.83], [-7.97, 0.04, 22.82], [-5.92, 4.09, 22.92], [-8.02, 5.24, 7.33], [-6.01, 9.75, 6.65], [-6.01, 8.52, 8.77], [-8.02, 7.09, 8.89], [-8.01, 5.65, 10.89], [-6.01, 9.89, 10.85], [-6.01, 8.5, 12.87], [-8.01, 7.08, 12.87], [-8.01, 5.67, 14.87], [-6.01, 9.92, 14.87], [-6.01, 8.5, 16.88], [-8.01, 7.08, 16.88], [-8.01, 5.68, 18.88], [-6.03, 9.9, 18.89], [-6.08, 8.45, 20.87], [-8.03, 6.97, 20.96], [-8.03, 5.57, 23.04], [-6.01, 9.87, 22.84], [-4.01, 10.91, 7.33], [-2.01, 4.08, 6.65], [-2.0, 2.85, 8.77], [-4.01, 1.43, 8.89], [-4.01, 11.32, 10.89], [-2.0, 4.22, 10.85], [-2.0, 2.83, 12.87], [-4.01, 1.42, 12.87], [-4.01, 0.0, 14.87], [-2.0, 4.25, 14.87], [-2.0, 2.83, 16.88], [-4.01, 1.42, 16.88], [-4.0, 11.3, 18.86], [-2.01, 4.27, 18.87], [-2.03, 2.84, 20.86], [-4.0, 1.4, 20.83], [-4.07, 0.12, 22.9], [-2.03, 4.28, 22.86], [-4.01, 5.24, 7.33], [-2.01, 9.75, 6.65], [-2.0, 8.52, 8.77], [-4.01, 7.09, 8.89], [-4.01, 5.65, 10.89], [-2.0, 9.89, 10.85], [-2.0, 8.5, 12.87], [-4.01, 7.08, 12.87], [-4.01, 5.67, 14.87], [-2.0, 9.92, 14.87], [-2.0, 8.5, 16.88], [-4.01, 7.08, 16.88], [-3.99, 5.69, 18.88], [-2.0, 9.89, 18.9], [-1.97, 8.59, 20.99], [-4.0, 7.17, 20.86], [-4.02, 5.79, 22.83], [-1.93, 10.13, 22.95], [-0.0, 10.91, 7.33], [-10.02, 4.08, 6.65], [-10.02, 2.85, 8.77], [-0.0, 1.43, 8.89], [-12.02, 11.32, 10.89], [-10.02, 4.22, 10.85], [-10.02, 2.83, 12.87], [0.0, 1.42, 12.87], [0.0, 0.0, 14.87], [-10.02, 4.25, 14.87], [-10.02, 2.83, 16.88], [-12.02, 1.42, 16.88], [-0.0, 11.29, 18.85], [-10.02, 4.28, 18.86], [-10.05, 2.8, 20.79], [-0.03, 1.45, 20.77], [-11.86, 0.36, 22.94], [-10.11, 3.89, 23.01], [-0.0, 5.24, 7.33], [-10.02, 9.75, 6.65], [-10.02, 8.52, 8.77], [-0.0, 7.09, 8.89], [-12.02, 5.65, 10.89], [-10.02, 9.89, 10.85], [-10.02, 8.5, 12.87], [0.0, 7.08, 12.87], [0.0, 5.67, 14.87], [-10.02, 9.92, 14.87], [-10.02, 8.5, 16.88], [-12.02, 7.08, 16.88], [-0.01, 5.68, 18.89], [-10.01, 9.89, 18.9], [-9.99, 8.45, 20.91], [-12.02, 7.1, 20.91], [-11.99, 5.72, 22.92], [-10.0, 9.94, 22.85], [-2.62, 0.53, 36.5], [-0.11, 10.91, 36.6], [-0.26, 2.3, 36.56], [-2.58, 3.45, 36.57], [-0.94, 9.51, 34.32], [-3.36, 10.61, 34.26], [-3.33, 2.14, 34.3], [-0.95, 0.99, 34.29], [-1.67, 2.56, 32.02], [-11.29, 1.43, 32.01], [-1.66, 11.07, 32.02], [-4.07, 0.86, 32.01], [-11.97, 0.14, 29.74], [-2.36, 1.27, 29.73], [-4.75, 10.91, 29.74], [-2.35, 9.77, 29.73], [-3.06, 11.31, 27.42], [-0.67, 10.17, 27.49], [-0.65, 1.7, 27.48], [-3.07, 2.82, 27.43], [-10.98, 2.18, 25.17], [-1.51, 3.09, 25.05], [-3.82, 1.51, 25.18], [-1.34, 0.43, 25.25], [-7.43, 2.79, 36.5], [-4.92, 1.84, 36.6], [-5.07, 4.56, 36.56], [-7.39, 5.72, 36.57], [-5.75, 0.44, 34.32], [-8.17, 1.54, 34.26], [-8.14, 4.41, 34.3], [-5.75, 3.25, 34.29], [-6.48, 4.83, 32.02], [-4.08, 3.7, 32.01], [-6.47, 2.0, 32.02], [-8.88, 3.12, 32.01], [-4.76, 2.4, 29.74], [-7.16, 3.54, 29.73], [-9.56, 1.84, 29.74], [-7.16, 0.7, 29.73], [-7.87, 2.29, 27.39], [-5.46, 1.11, 27.45], [-5.48, 3.96, 27.4], [-7.87, 5.12, 27.53], [-3.81, 4.42, 25.12], [-6.28, 5.54, 25.14], [-8.62, 3.91, 25.29], [-6.18, 2.61, 25.06], [-0.22, 5.06, 36.5], [-9.73, 4.11, 36.6], [-9.88, 6.83, 36.56], [-0.18, 7.98, 36.57], [-10.56, 2.71, 34.32], [-0.96, 3.81, 34.26], [-0.93, 6.67, 34.3], [-10.56, 5.52, 34.29], [-11.29, 7.09, 32.02], [-8.88, 5.96, 32.01], [-11.28, 4.27, 32.02], [-1.67, 5.39, 32.01], [-9.57, 4.67, 29.74], [-11.97, 5.8, 29.73], [-2.35, 4.11, 29.74], [-11.97, 2.97, 29.73], [-0.68, 4.51, 27.37], [-10.3, 3.37, 27.47], [-10.25, 6.27, 27.53], [-0.66, 7.36, 27.46], [-8.56, 6.74, 25.41], [-11.01, 7.76, 25.05], [-1.41, 6.13, 25.23], [-10.95, 5.04, 25.32], [-5.02, 7.33, 36.5], [-2.52, 6.38, 36.6], [-2.67, 9.1, 36.56], [-4.99, 10.25, 36.57], [-3.35, 4.98, 34.32], [-5.77, 6.08, 34.26], [-5.74, 8.94, 34.3], [-3.35, 7.79, 34.29], [-4.07, 9.36, 32.02], [-1.67, 8.23, 32.01], [-4.07, 6.53, 32.02], [-6.48, 7.66, 32.01], [-2.35, 6.94, 29.74], [-4.76, 8.07, 29.73], [-7.15, 6.38, 29.74], [-4.76, 5.23, 29.73], [-5.51, 6.81, 27.41], [-3.11, 5.63, 27.45], [-3.08, 8.48, 27.49], [-5.5, 9.63, 27.41], [-1.4, 8.94, 25.21], [-3.84, 9.86, 25.23], [-6.31, 8.34, 25.05], [-3.8, 7.19, 25.15], [-9.83, 9.59, 36.5], [-7.33, 8.64, 36.6], [-7.48, 0.03, 36.56], [-9.8, 1.18, 36.57], [-8.16, 7.24, 34.32], [-10.58, 8.34, 34.26], [-10.54, 11.21, 34.3], [-8.16, 10.05, 34.29], [-8.88, 0.29, 32.02], [-6.48, 10.5, 32.01], [-8.87, 8.8, 32.02], [-11.29, 9.92, 32.01], [-7.16, 9.2, 29.74], [-9.57, 10.34, 29.73], [-11.96, 8.64, 29.74], [-9.57, 7.5, 29.73], [-10.28, 9.07, 27.43], [-7.87, 7.98, 27.54], [-7.86, 10.8, 27.42], [-10.27, 0.59, 27.48], [-6.13, 11.22, 25.11], [-8.6, 0.95, 25.17], [-11.0, 10.65, 25.28], [-8.66, 9.41, 25.14]], "largest_force_eV_per_A": 0.027}, "run_times": ["structure search with the learned potential PET-MAD and D3 (228 atoms): 450 s on 16 vCPUs (AMD EPYC).", "r²SCAN+rVV10 potentials and edges of a bulk crystal in our DFT code (2 atoms): 4 s on 16 vCPUs (AMD EPYC).", "HSE06 band edges of a bulk crystal in our DFT code (2 atoms): 6 s on 16 vCPUs (AMD EPYC).", "r²SCAN+rVV10 relaxation of a slab in our DFT code, 3 runs (108 to 228 atoms): 44 to 650 s each on 16 vCPUs (AMD EPYC).", "r²SCAN+rVV10 single point of a slab in our DFT code (228 atoms): 455 s on 60 vCPUs (Intel Xeon).", "r²SCAN+rVV10 single point of a slab in our DFT code, 2 runs (108 to 120 atoms): 113 to 169 s each on 16 vCPUs (AMD EPYC)."]}